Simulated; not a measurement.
{"formula": "Ni8RhTe8", "space_group": "Fm-3m", "property": "Bader charges", "method": {"name": "r²SCAN, with Bader's analysis of the density", "program": "our DFT code", "known_error": "In our tests on over 100 crystals, our DFT code's and VASP's mean charges of an element differed by 0.01 e in the median, and by about 0.3 e at most, in perchlorates, where our DFT code's match a calculation with all the electrons."}, "notes": ["Sites are numbered by element in the order of the structure's list, and are given only where an element's atoms differ by 0.05 e or more.", "A Bader charge is not an oxidation state: in a salt it's usually smaller, and in an alloy it also counts how the atoms share the space.", "Our own script averages the atoms' charges, and gives any maximum of the density on a bond between two like atoms of a non-metal or metalloid to those atoms.", "Electrons between the atoms, as in an electride, count as an atom's unless the density has a maximum there.", "The values leave out spin–orbit coupling."], "structure": {"cell": {"a": 11.177}, "sites": [["Ni", "32f", 0.379, 0.379, 0.379], ["Rh", "4a", 0, 0, 0], ["Te", "8c", 0.25, 0.25, 0.25], ["Te", "24e", 0.2394, 0, 0]], "relaxed_in": "r²SCAN", "starting_structure": "a guess, made by putting other elements into another crystal's structure, and relaxing or resizing it with learned potentials"}, "values": {"mean_charges_e": {"Ni": 0.06, "Rh": -0.18, "Te": -0.04}, "charges_of_unlike_sites_e": {"Te1": -0.1, "Te2": -0.02}, "mean_basin_volumes_Å3": {"Ni": 13.9, "Rh": 18.2, "Te": 27.4}}, "ground_state": {"method": "r²SCAN", "program": "our DFT code", "energy_above_hull_meV_per_atom": 6, "magnetic_order": "none"}, "run_times": {"this_property": ["Our DFT code, r²SCAN single point with Bader charges (17 atoms, 7×7×7 k-mesh): 88 s on 4 vCPUs (Intel Xeon)."]}}